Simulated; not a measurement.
{"material": "amorphous Al₅₉Si₄₁ oxynitride with 24% N", "family": "silicate, aluminate and oxynitride glasses", "design": {"Al": 59, "Mg": 0, "Sr": 0, "La": 0, "Y": 0, "Sc": 0, "Ta": 0, "Ti": 0, "nitrogen": 24}, "nominal_atomic_percent": {"Al": 23.39, "Si": 16.25, "O": 45.87, "N": 14.48}, "method": "One small cell of this glass, which a learned potential quenched from the melt. r²SCAN in the DFT code relaxed the atoms without spin, in a cell whose volume the potential had set, and HSE06 was run on the result. A gap lies between a cell's highest filled and lowest empty levels at Γ, so tail and defect states count. The formation energy is from the elements' crystals and O₂ and N₂ molecules, with no correction. The quench is many orders of magnitude faster than any real melt's, and the glass has no hydrogen or pores, so a deposited film may be denser or lighter. This composition may crystallise, unmix or lose nitrogen when it is really melted.", "check_against_measurements": "None of these values has been checked against measurements.", "atoms_in_the_cell": {"Al": 19, "N": 11, "O": 38, "Si": 13}, "shows_crystalline_order": false, "formation_energy_ev_per_atom": -2.546, "r2scan_gap_ev": 3.539, "hse06_gap_ev": 4.45, "relaxation": {"converged": true, "steps": 6, "energy_change_ev": -0.067, "largest_force_left_ev_per_angstrom": 0.042}, "structure_from_the_learned_potential": {"cubic_cell_side_angstrom": 9.904, "positions_angstrom": {"Al": [[0.773, 4.779, 1.468], [7.59, 9.413, 5.029], [1.694, 8.539, 1.634], [2.456, 8.069, 8.082], [6.652, 4.832, 4.675], [2.48, 2.254, 8.907], [5.45, 1.926, 5.155], [9.202, 6.939, 3.503], [8.831, 5.136, 6.029], [7.894, 2.333, 5.758], [2.607, 7.258, 3.771], [3.817, 4.558, 5.119], [8.62, 3.812, 2.921], [6.057, 4.265, 0.653], [0.549, 9.728, 9.392], [3.645, 1.997, 2.019], [6.713, 6.733, 1.873], [1.067, 1.642, 1.936], [9.305, 7.894, 6.891]], "N": [[8.496, 7.594, 1.284], [4.073, 8.734, 7.27], [5.046, 0.91, 2.459], [0.37, 9.853, 1.512], [8.291, 3.86, 4.747], [3.511, 5.666, 3.7], [2.293, 1.831, 3.253], [6.309, 2.221, 6.695], [7.06, 1.193, 4.297], [5.745, 4.221, 8.717], [7.591, 0.481, 1.468]], "O": [[7.029, 5.362, 6.404], [2.574, 8.281, 5.168], [9.24, 1.95, 6.724], [1.95, 8.572, 9.78], [5.873, 8.226, 2.059], [9.274, 6.775, 5.409], [6.231, 9.315, 8.985], [1.202, 1.13, 8.31], [4.395, 3.562, 1.682], [6.591, 1.934, 9.426], [5.217, 5.724, 1.461], [2.719, 3.279, 5.54], [2.425, 1.729, 0.713], [7.073, 3.103, 2.153], [9.062, 9.477, 6.07], [8.755, 0.119, 9.023], [3.9, 0.94, 5.337], [1.036, 7.466, 2.94], [2.413, 5.286, 1.361], [1.816, 3.843, 8.934], [4.101, 2.049, 8.358], [7.483, 5.48, 0.57], [0.137, 5.554, 9.849], [5.809, 6.889, 8.228], [8.665, 7.124, 8.361], [3.27, 8.539, 2.486], [9.562, 5.331, 2.733], [1.428, 0.876, 5.671], [4.509, 5.37, 6.474], [5.294, 3.643, 4.509], [8.466, 8.696, 3.556], [1.996, 6.401, 8.043], [0.064, 3.115, 1.833], [7.18, 6.052, 3.48], [0.839, 8.822, 7.545], [6.711, 8.64, 6.389], [4.986, 8.823, 4.423], [9.892, 4.829, 7.305]], "Si": [[8.693, 9.174, 1.927], [6.699, 1.453, 2.564], [4.814, 9.129, 2.787], [3.825, 5.096, 2.123], [2.448, 1.831, 4.898], [8.632, 6.524, 9.861], [3.869, 9.12, 5.626], [7.295, 0.469, 9.642], [5.735, 8.435, 7.695], [0.313, 0.667, 6.832], [1.085, 5.149, 8.408], [5.636, 2.578, 8.196], [5.735, 5.427, 7.524]]}}, "structure_relaxed_by_dft": {"cubic_cell_side_angstrom": 9.904, "positions_angstrom": {"Al": [[0.781, 4.758, 1.457], [7.583, 9.418, 5.038], [1.695, 8.54, 1.641], [2.447, 8.065, 8.068], [6.659, 4.816, 4.638], [2.492, 2.264, 8.896], [5.461, 1.936, 5.168], [9.179, 6.922, 3.48], [8.794, 5.135, 6.046], [7.911, 2.332, 5.783], [2.62, 7.261, 3.766], [3.804, 4.56, 5.139], [8.652, 3.787, 2.934], [6.025, 4.307, 0.622], [0.548, 9.752, 9.4], [3.658, 2.008, 2.015], [6.701, 6.747, 1.873], [1.094, 1.636, 1.932], [9.305, 7.901, 6.881]], "N": [[8.506, 7.591, 1.309], [4.077, 8.725, 7.26], [5.053, 0.928, 2.466], [0.376, 9.857, 1.515], [8.293, 3.858, 4.754], [3.521, 5.669, 3.709], [2.313, 1.843, 3.253], [6.322, 2.213, 6.707], [7.067, 1.2, 4.311], [5.74, 4.213, 8.705], [7.587, 0.466, 1.475]], "O": [[6.981, 5.35, 6.378], [2.577, 8.285, 5.16], [9.274, 1.947, 6.727], [1.926, 8.557, 9.776], [5.865, 8.243, 2.043], [9.264, 6.762, 5.415], [6.247, 9.293, 8.996], [1.213, 1.133, 8.311], [4.404, 3.575, 1.668], [6.587, 1.913, 9.43], [5.2, 5.748, 1.458], [2.715, 3.268, 5.559], [2.441, 1.738, 0.708], [7.087, 3.089, 2.18], [9.063, 9.479, 6.062], [8.752, 0.113, 9.028], [3.914, 0.945, 5.321], [1.043, 7.459, 2.937], [2.417, 5.27, 1.362], [1.824, 3.858, 8.938], [4.108, 2.046, 8.351], [7.451, 5.522, 0.553], [0.129, 5.558, 9.854], [5.807, 6.883, 8.221], [8.68, 7.141, 8.365], [3.275, 8.553, 2.484], [9.572, 5.313, 2.728], [1.439, 0.861, 5.659], [4.443, 5.366, 6.517], [5.283, 3.65, 4.523], [8.474, 8.703, 3.56], [1.959, 6.403, 8.003], [0.078, 3.095, 1.841], [7.189, 6.075, 3.473], [0.834, 8.847, 7.533], [6.708, 8.643, 6.395], [4.989, 8.811, 4.412], [9.858, 4.799, 7.313]], "Si": [[8.704, 9.176, 1.936], [6.71, 1.451, 2.579], [4.82, 9.146, 2.787], [3.824, 5.094, 2.133], [2.464, 1.826, 4.903], [8.633, 6.539, 9.864], [3.878, 9.116, 5.617], [7.294, 0.461, 9.65], [5.739, 8.432, 7.703], [0.332, 0.658, 6.822], [1.063, 5.141, 8.4], [5.641, 2.566, 8.2], [5.7, 5.423, 7.518]]}}, "run_times": ["a learned potential's quench at 7 K/ps in LAMMPS, 4 melts to a run, 4 runs (401 atoms): 4,777 to 6,137 s each on 4 vCPUs (AMD EPYC).", "a learned potential's quench of 6 small cells in LAMMPS (83 atoms): 345 s on 4 vCPUs (AMD EPYC).", "r²SCAN relaxation, 6 runs (78 to 83 atoms): 15 to 49 s each on 16 vCPUs (AMD EPYC).", "r²SCAN single point, 6 runs (78 to 83 atoms): 5 to 12 s each on 16 vCPUs (AMD EPYC, Intel Xeon).", "HSE06 single point, 6 runs (78 to 83 atoms): 12 to 23 s each on 16 vCPUs (AMD EPYC)."]}